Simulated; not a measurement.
{"material": "F-43m BP(111)B on P6₃/mmc MoS₂(0001)", "family": "junctions of semiconductors and insulators", "design": {"substrate": "MoS2", "film": "BP", "fit": 1}, "method": "One abrupt interface between two stoichiometric slabs in vacuum, at 0 K, with the film strained to the substrate. Indices are on the axes of each space group's standard setting. Each crystal was relaxed beforehand in r²SCAN+rVV10 in VASP. The learned potential PET-MAD ranked its faces and endings, and with D3 chose the arrangement, and but for magnetic metals and some other magnets set the film's thinning and inner displacements and each slab's far face, which DFT holds as they are. r²SCAN+rVV10 in our DFT code (PAW, 480 eV, dipole correction) relaxed up to 6 Å on each side of the interface, and the same atoms of each slab alone, for up to three pairs of endings. The values are those of the pair with the highest work of separation less the cost of its two cuts, which is the potential's less what the bare slabs gain in DFT. Band edges are those of the unstrained bulk crystals in HSE06, plus any spin–orbit shift from r²SCAN in VASP, lined up by the atoms' potentials in each slab's middle, and followed to the interface along any field there.", "check_against_measurements": {"summary": "The valence offsets were compared with published measurements on 103 pairs, whatever face was measured, and the conduction offsets on 40, many of them derived from measured gaps. They were 0.91 and 0.93 eV off (root mean square). Half of the valence offsets were within 0.38 eV, but 19 missed by over 1 eV, and the worst by 3.9 eV. Sorted afterwards, those with a face that is said to be made neutral by a partly filled plane, or with a warning of a field, did no better than predicting no change, and those with a gap of over 6 eV were about 1.2 eV off. The work and the dipole are unchecked. About a fifth of the library was added after this comparison: most of its magnets, ordered alloys and semimetals, every crystal of over 24 atoms, and those with Pr, Nd or a noble gas.", "properties": {"valence offset": {"bar": "missed, with a mean error in a change of 0.92 eV, against a bar of 0.35 and 1.76 for predicting no change", "least_change_taken_as_resolved": "0.95 eV"}, "conduction offset": {"bar": "missed, with a mean error in a change of 0.70 eV, against a bar of 0.35 and 1.42 for predicting no change", "least_change_taken_as_resolved": "0.95 eV"}}}, "known_limit": "Our DFT code often warns that a k-mesh, which is shifted off Γ, lacks the crystal's symmetry. For 107 bulk crystals with that warning, the HSE06 gaps were within 0.1 eV of VASP's. Its effect on the slabs is untested.", "warnings": ["Nothing tests how far the two crystals would react in time, or whether this interface could be grown. Other faces, endings or oxygen contents can give very different values."], "caution": "Some of these results are doubtful; see the notes after them.", "substrate": {"formula": "MoS2", "space_group": "P6_3/mmc", "lattice_lengths_A": [3.175, 3.175, 12.402], "face": "(0001)", "cells_in_the_ending": 1, "outer_planes_before_relaxing": "S, Mo at 1.6 Å", "on_the_relaxed_bare_face": "each element's outermost atom lies at a depth of 0.0 Å for S and 1.6 Å for Mo", "hse06_gap_eV": 1.45, "r2scan_rvv10_gap_without_spin_orbit_coupling_eV": 1.01, "spin_orbit_coupling_included": true, "bare_ionisation_energy_eV": 5.73, "bare_electron_affinity_eV": 4.29}, "film": {"formula": "BP", "space_group": "F-43m", "lattice_lengths_A": [4.527, 4.527, 4.527], "face": "(111)B", "cells_in_the_ending": 4, "outer_planes_before_relaxing": "B, P₄ at 2.0 Å, B₄ at 2.6 Å", "on_the_relaxed_bare_face": "each element's outermost atom lies at a depth of 0.0 Å for B and 0.6 Å for P", "note": "The lattice lengths are the unstrained crystal's, and the bare levels the strained film's.", "hse06_gap_eV": 1.95, "r2scan_rvv10_gap_without_spin_orbit_coupling_eV": 1.38, "spin_orbit_coupling_included": false, "bare_ionisation_energy_eV": 5.65, "bare_electron_affinity_eV": 3.7}, "fit": "4 cells of BP(111)B on 4 of MoS₂(0001), with [1-10] along [11-20], in 34.9 Å² and 120 atoms; the film is strained by −0.8% and −0.8% in the plane and +0.3% along its normal", "values": {"valence_offset_eV": 0.59, "conduction_offset_eV": 1.1, "work_of_separation_J_per_m2": 0.53, "shortest_distance_across_A": 1.97, "interface_dipole_eV": 0.51, "alignment": "staggered (type II), with the lower conduction edge in MoS₂ and the higher valence edge in BP"}, "standard_errors": {"valence_offset_eV": 0.06, "conduction_offset_eV": 0.06, "interface_dipole_eV": 0.06}, "definitions": {"valence_offset_eV": "The film's valence edge less the substrate's.", "conduction_offset_eV": "The film's conduction edge less the substrate's.", "work_of_separation_J_per_m2": "The energy to part the interface into two relaxed slabs, with the film still strained.", "shortest_distance_across_A": "The shortest distance between an atom of the substrate and one of the film.", "interface_dipole_eV": "How far joining raises the film's levels against the substrate's, from where a common vacuum level puts them.", "standard_errors": "Rough allowances for tied endings, a field in a slab, charge in r²SCAN's bands or a semimetal's gap on the k-mesh. They aren't statistical, and leave out the method's own error."}, "search": ["the learned potential PET-MAD, with D3's dispersion, relaxed 32 placings of 2 pairs of endings, and has a work of separation of 0.60 J/m² for this one", "MoS₂ ends, before relaxing and in one cell of its face, in S, Mo at 1.6 Å", "BP(111)B is made neutral by a partly filled outer plane, and ends, before relaxing and in 4 cells of its face, in B, P₄ at 2.0 Å, B₄ at 2.6 Å"], "other_endings": ["in the same DFT with BP ending in P₃, B₄ at 0.7 Å, P₄ at 2.6 Å, which ranks 0.05 J/m² behind: valence offset −0.31 eV, conduction offset +0.19 eV, dipole +0.34 eV and work of separation 0.43 J/m², with a bare ionisation energy of 6.39 eV for BP and P–S nearest across (its joined cell's furthest atom, of S, moved 1.84 Å; less sure, for states deep in a bare slab's gap and a rearranged joined cell)"], "bonding": "shortest distance across 1.97 Å (B–S, the film's atom first); contacts within 1.17 times their covalent radii and 0.7 Å of both atoms' shortest: B–S 2.9 per nm² at 1.97 Å", "structure": {"cell_A": [[6.35, 0.0, 0.0], [-3.175, 5.499, 0.0], [0.0, 0.0, 60.48]], "symbols": "S Mo S S Mo S S Mo S S Mo S S Mo S S Mo S S Mo S S Mo S S Mo S S Mo S S Mo S S Mo S S Mo S S Mo S S Mo S S Mo S B B B P P P P B B B B P P P P B B B B P P P P B B B B P P P P B B B B P P P P B B B B P P P P B B B B P P P P B B B B P P P P B B B B P P P P B", "substrate_atoms": 48, "positions_from_the_learned_potential_A": [[1.59, 0.92, 7.33], [-0.0, 1.83, 8.88], [1.59, 0.92, 10.44], [-0.0, 1.83, 13.49], [1.59, 0.92, 15.04], [-0.0, 1.83, 16.6], [1.59, 0.92, 19.69], [-0.0, 1.83, 21.25], [1.59, 0.92, 22.8], [-0.0, 1.84, 25.79], [1.59, 0.92, 27.34], [0.02, 1.83, 28.91], [-0.0, 3.67, 7.33], [-1.59, 4.58, 8.88], [-0.0, 3.67, 10.44], [-1.59, 4.58, 13.49], [-0.0, 3.67, 15.04], [-1.59, 4.58, 16.6], [-0.0, 3.67, 19.69], [-1.59, 4.58, 21.25], [-0.0, 3.67, 22.8], [-1.58, 4.58, 25.79], [-0.01, 3.66, 27.36], [-1.58, 4.6, 28.91], [4.76, 0.92, 7.33], [3.17, 1.83, 8.88], [4.76, 0.92, 10.44], [3.17, 1.83, 13.49], [4.76, 0.92, 15.04], [3.17, 1.83, 16.6], [4.76, 0.92, 19.69], [3.17, 1.83, 21.25], [4.76, 0.92, 22.8], [3.19, 1.84, 25.79], [4.77, 0.93, 27.36], [3.17, 1.83, 28.91], [3.17, 3.67, 7.33], [1.59, 4.58, 8.88], [3.17, 3.67, 10.44], [1.59, 4.58, 13.49], [3.17, 3.67, 15.04], [1.59, 4.58, 16.6], [3.17, 3.67, 19.69], [1.59, 4.58, 21.25], [3.17, 3.67, 22.8], [1.6, 4.58, 25.82], [3.2, 3.66, 27.37], [1.59, 4.59, 28.9], [3.14, 5.48, 53.15], [0.05, 5.48, 53.15], [1.6, 2.8, 53.15], [-0.07, 3.63, 52.97], [3.26, 3.63, 52.97], [4.77, 1.01, 52.97], [1.59, 0.92, 52.91], [3.19, 3.66, 50.93], [0.0, 3.66, 50.93], [1.6, 0.92, 50.87], [4.77, 0.93, 50.93], [0.01, 1.84, 50.26], [3.19, 1.84, 50.26], [1.6, 4.58, 50.28], [-1.58, 4.58, 50.26], [3.18, 1.83, 48.31], [0.01, 1.83, 48.31], [-1.58, 4.58, 48.31], [1.59, 4.58, 48.31], [-3.17, 5.5, 47.65], [0.01, 5.5, 47.65], [1.59, 2.75, 47.65], [-1.58, 2.75, 47.65], [0.01, 5.5, 45.69], [-3.17, 5.5, 45.69], [-1.58, 2.75, 45.69], [1.59, 2.75, 45.69], [3.18, 3.66, 45.03], [0.01, 3.66, 45.03], [1.59, 0.92, 45.03], [4.77, 0.92, 45.03], [0.01, 3.66, 43.07], [3.18, 3.66, 43.07], [4.77, 0.92, 43.07], [1.59, 0.92, 43.07], [3.18, 1.83, 42.41], [0.01, 1.83, 42.41], [-1.58, 4.58, 42.41], [1.59, 4.58, 42.41], [0.01, 1.83, 40.45], [3.18, 1.83, 40.45], [1.59, 4.58, 40.45], [-1.58, 4.58, 40.45], [0.01, 5.5, 39.78], [-3.17, 5.5, 39.78], [-1.58, 2.75, 39.78], [1.59, 2.75, 39.78], [-3.17, 5.5, 37.82], [0.01, 5.5, 37.82], [1.59, 2.75, 37.82], [-1.58, 2.75, 37.82], [0.01, 3.66, 37.16], [3.18, 3.66, 37.16], [4.77, 0.92, 37.16], [1.59, 0.92, 37.16], [3.2, 3.65, 35.21], [-0.01, 3.66, 35.21], [1.59, 0.92, 35.17], [4.77, 0.94, 35.21], [0.01, 1.83, 34.49], [3.18, 1.83, 34.49], [1.59, 4.58, 34.7], [-1.58, 4.58, 34.49], [3.23, 1.86, 32.47], [-0.05, 1.86, 32.47], [-1.58, 4.53, 32.47], [1.59, 4.59, 32.86], [3.09, 5.45, 31.92], [0.09, 5.45, 31.92], [1.59, 2.85, 31.92], [-1.59, 2.75, 31.76], [1.59, 4.58, 30.84]], "relaxed_positions_A": [[1.59, 0.92, 7.33], [-0.0, 1.83, 8.88], [1.59, 0.92, 10.44], [0.0, 1.83, 13.49], [1.59, 0.92, 15.04], [0.0, 1.83, 16.6], [1.59, 0.92, 19.69], [0.0, 1.83, 21.25], [1.59, 0.92, 22.8], [-0.0, 1.84, 25.86], [1.59, 0.92, 27.39], [0.01, 1.83, 28.98], [-0.0, 3.67, 7.33], [-1.59, 4.58, 8.88], [-0.0, 3.67, 10.44], [-1.59, 4.58, 13.49], [0.0, 3.67, 15.04], [-1.59, 4.58, 16.6], [0.0, 3.67, 19.69], [-1.59, 4.58, 21.25], [0.0, 3.67, 22.8], [-1.58, 4.57, 25.86], [-0.01, 3.66, 27.43], [-1.58, 4.59, 28.98], [4.76, 0.92, 7.33], [3.17, 1.83, 8.88], [4.76, 0.92, 10.44], [3.17, 1.83, 13.49], [4.76, 0.92, 15.04], [3.17, 1.83, 16.6], [4.76, 0.92, 19.69], [3.17, 1.83, 21.25], [4.76, 0.92, 22.8], [3.19, 1.84, 25.86], [4.77, 0.94, 27.43], [3.17, 1.83, 28.98], [3.17, 3.67, 7.33], [1.59, 4.58, 8.88], [3.17, 3.67, 10.44], [1.59, 4.58, 13.49], [3.17, 3.67, 15.04], [1.59, 4.58, 16.6], [3.17, 3.67, 19.69], [1.59, 4.58, 21.25], [3.17, 3.67, 22.8], [1.59, 4.58, 25.89], [3.2, 3.66, 27.43], [1.59, 4.58, 28.95], [3.13, 5.48, 53.19], [0.05, 5.48, 53.19], [1.59, 2.81, 53.19], [-0.07, 3.63, 53.0], [3.25, 3.63, 53.0], [4.77, 1.01, 53.01], [1.59, 0.92, 52.95], [3.19, 3.66, 50.97], [-0.0, 3.66, 50.97], [1.6, 0.92, 50.91], [4.77, 0.93, 50.97], [0.0, 1.84, 50.3], [3.19, 1.84, 50.3], [1.6, 4.58, 50.32], [-1.58, 4.58, 50.3], [3.18, 1.83, 48.35], [0.0, 1.83, 48.35], [-1.58, 4.58, 48.35], [1.59, 4.58, 48.35], [-3.17, 5.5, 47.68], [0.0, 5.5, 47.68], [1.59, 2.75, 47.68], [-1.58, 2.75, 47.68], [0.0, 5.5, 45.72], [-3.17, 5.5, 45.72], [-1.58, 2.75, 45.72], [1.59, 2.75, 45.72], [3.18, 3.67, 45.06], [0.0, 3.67, 45.06], [1.59, 0.92, 45.06], [4.77, 0.92, 45.06], [0.0, 3.67, 43.1], [3.18, 3.67, 43.1], [4.77, 0.92, 43.1], [1.59, 0.92, 43.1], [3.18, 1.83, 42.44], [0.0, 1.83, 42.44], [-1.58, 4.58, 42.44], [1.59, 4.58, 42.44], [0.0, 1.83, 40.48], [3.18, 1.83, 40.48], [1.59, 4.58, 40.48], [-1.58, 4.58, 40.48], [0.0, 5.5, 39.82], [-3.17, 5.5, 39.82], [-1.58, 2.75, 39.82], [1.59, 2.75, 39.82], [-3.17, 5.5, 37.86], [0.0, 5.5, 37.86], [1.59, 2.75, 37.86], [-1.58, 2.75, 37.86], [0.0, 3.67, 37.2], [3.18, 3.67, 37.2], [4.77, 0.92, 37.2], [1.59, 0.92, 37.2], [3.2, 3.66, 35.25], [-0.02, 3.66, 35.25], [1.59, 0.92, 35.21], [4.77, 0.94, 35.25], [0.01, 1.83, 34.53], [3.18, 1.83, 34.53], [1.59, 4.58, 34.73], [-1.58, 4.59, 34.53], [3.23, 1.86, 32.51], [-0.04, 1.86, 32.51], [-1.58, 4.53, 32.51], [1.59, 4.58, 32.89], [3.1, 5.46, 31.96], [0.08, 5.46, 31.96], [1.59, 2.84, 31.96], [-1.58, 2.75, 31.77], [1.59, 4.58, 30.92]], "largest_force_eV_per_A": 0.072}, "notes_on_the_results": {"warnings": ["The slab of BP carries a field, by which its levels are put 0.39 eV higher at the interface than in its middle. The values are less sure for that.", "Alone, the slab of BP has states deep in its gap, as a face that isn't fully reconstructed does. Its bare levels, the dipole and the work may therefore be far from a real surface's, and so may the line-up where the crystals hardly bond.", "The joined cell has next to no gap in r²SCAN, so the offsets depend on how the states there are filled.", "The joined cell has rearranged, moving an atom of B in BP by 2.0 Å, and another search could end elsewhere.", "Alone, the slab of BP has rearranged, moving an atom of B by 2.2 Å, much as in the joined cell. Its bare levels are that slab's, and the work is measured against it."]}, "run_times": ["structure search with the learned potential PET-MAD and D3 (120 atoms): 318 s on 16 vCPUs (AMD EPYC).", "r²SCAN+rVV10 potentials and edges of a bulk crystal in our DFT code, 2 runs (2 to 6 atoms): 5 to 6 s each on 16 vCPUs (Intel Xeon).", "HSE06 band edges of a bulk crystal in our DFT code, 2 runs (2 to 6 atoms): 6 to 7 s each on 16 vCPUs (AMD EPYC, Intel Xeon).", "r²SCAN+rVV10 relaxation of a slab in our DFT code, 5 runs (48 to 120 atoms): 46 to 713 s each on 16 vCPUs (AMD EPYC, Intel Xeon).", "r²SCAN+rVV10 single point of a slab in our DFT code, 5 runs (48 to 120 atoms): 35 to 189 s each on 16 vCPUs (AMD EPYC, Intel Xeon)."]}